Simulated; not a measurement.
{"formula": "CaBi2O6", "space_group": "P4_2/mnm", "property": "infrared spectrum", "method": {"name": "r²SCAN, from the harmonic vibrations at Γ and the Born charges", "program": "dft", "known_error": "In our tests of r²SCAN on 200 measured infrared and Raman lines of 41 crystals, half of the frequencies were within 1.6% and nine in ten within 7%, soft ones worst, but no intensity was compared with a measurement."}, "notes": ["By symmetry, the optical modes are 4A1g + 2B1g + 4B2g + 6Eg, seen in Raman spectra alone; 4A2u + 8Eu, seen in infrared spectra alone; and A1u + 2A2g + 5B1u + B2u, seen in neither.", "Only a few kinds of bond are examined in naming a mode's motion, so it may also stretch others.", "The lines are at their harmonic, transverse frequencies. Stability away from Γ wasn't calculated. Intensities are areas, averaged over directions and for a mole of the formula as it's written. A relative one has the largest as 100, and is null where symmetry forbids the line. Brackets give the direction of the field that is absorbed. Only the main shares of the kinetic energy are given.", "The remaining notes are on the crystal's structure and ground state.", "The ground state's two gaps alone don't show whether spin–orbit coupling has inverted the bands."], "caution": "Some of these results are doubtful; see the notes after them.", "values": {"infrared_active_lines": 12, "strongest_line_cm-1": null}, "structure": {"cell": {"a": 5.013, "c": 10.111}, "sites": [["Ca", "2a", 0, 0, 0], ["Bi", "4e", 0, 0, 0.3328], ["O", "4f", 0.3178, 0.3178, 0], ["O", "8j", 0.2979, 0.2979, 0.3214]], "relaxed_in": "r²SCAN", "starting_structure": "a guess, made by putting other elements into another crystal's structure, and relaxing or resizing it with learned potentials"}, "ground_state": {"method": "r²SCAN", "program": "dft", "energy_above_hull_meV_per_atom": 55, "magnetic_order": "none"}, "notes_on_the_results": {"notes": ["In r²SCAN the gap is only 0.09 eV, under our limit of 0.1 eV, below which the response to a field may not be converged. So the spectrum's numbers are only as calculated, and none but the number of lines counts as a value.", "The Born charges, as means over directions and each element's atoms, are 2.57 for Ca, 5.26 for Bi and −2.18 for O. A line's dipole needn't follow from the mean Born charges, since their principal values run from −3.68 to −1.19 for O.", "Spin–orbit coupling may invert the bands, and these values, which leave it out, could then be far off.", "The remaining notes are on the crystal's structure and ground state.", "Another structure of this formula, one built by analogy with a form of SrBi₂O₆, in space group P-31m, lies 27 meV per atom below the crystal.", "In r²SCAN, a gap as narrow as this crystal's is often half the real one, or less."]}, "run_times": {"this_property": ["r²SCAN DFPT Γ-point phonons, permittivity and Born charges with their ground state (18 atoms, 144 k-points, 256-point k-mesh for the density and further k-points of its own for the field's response): 2.3 min on 16 vCPUs (AMD EPYC)."]}}